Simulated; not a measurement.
{"material": "Cmcm ScSi(010) on P2₁/c ZnAs₂(100)", "family": "metals on semiconductors and insulators", "design": {"substrate": "ZnAs2", "film": "ScSi", "fit": 1}, "method": "One abrupt interface between two stoichiometric slabs in vacuum, at 0 K, with the film strained to the substrate. Each crystal was relaxed beforehand in r²SCAN+rVV10 in VASP. The learned potential PET-MAD ranked its faces and endings, and with D3 chose the arrangement, and but for a ferromagnet set the film's thinning and inner displacements and each slab's far face, which DFT holds as they are. r²SCAN+rVV10 in our DFT code (PAW, 480 eV, dipole correction) relaxed up to 6 Å on each side of the interface, and the same atoms of each slab alone, for up to three pairs of endings. The values are those of the pair with the highest work of separation less what its two cuts cost in the potential. Band edges are those of the unstrained bulk crystals in HSE06, plus any spin–orbit shift from r²SCAN in VASP, lined up by the atoms' potentials in each slab's middle, and followed to the interface along any field there.", "check_against_measurements": {"summary": "The barriers were compared with published measurements on 249 pairs, whatever face was measured and with a pair's two barriers related by its measured gap, and were 0.45 eV off for electrons and 0.53 for holes (root mean square), with the largest misses on wide gaps. Their differences between two substrates under one metal beat predicting none, though for electrons only narrowly without the gaps of over 5 eV, but those between two metals on one substrate didn't: they were 0.44 eV off against 0.38, though 70% of those measured at 0.2 eV or more had the right sign. The works were compared with those of 62 pairs, mostly from liquid drops on ceramics or glass and then raised by 28% (the median by which the solid metals' calculated surface energies exceed their liquids' measured surface tensions), and were 0.76 J/m² too high on average, most of all on nitrides, SiC and diamond, and their differences were worse than predicting none (1.04 against 0.54 J/m²). The dipole is unchecked. Where two metals' barriers were calculated to differ by 0.65 eV or more, the measured difference was typically a third of that, so a ranking of metals is the calculation's, and may not hold in real contacts. The 25 electron barriers that were calculated at 0.6 eV or less, with 1.5 eV or more for holes, were 0.5 eV too low on average. About a fifth of the library was added after this comparison: most of its magnets, ordered alloys and semimetals, every crystal of over 24 atoms, and those with Pr, Nd or a noble gas. Eleven electron barriers with those metals, seven of them Cr's, were then 0.77 eV off, or 0.43 without Cr on BN, which was 2.2 eV too low. Three more were stopped unfinished.", "properties": {"electron barrier": {"bar": "missed, with an error in a change of substrate of 0.63 eV, against a bar of 0.40 and 1.31 for predicting no change", "least_change_taken_as_resolved": "0.65 eV"}, "hole barrier": {"bar": "missed, with an error in a change of substrate of 0.80 eV, against a bar of 0.40 and 1.71 for predicting no change", "least_change_taken_as_resolved": "0.8 eV"}}, "failed": {"a barrier's change between two metals on one substrate": "an error of 0.44 eV, against a bar of 0.40 and 0.38 for predicting no change", "work of separation": "an error in a change of 1.04 J/m², against a bar of 0.45 and 0.54 for predicting no change"}}, "known_limit": "Against measurements of liquid metals on crystals with a gap, this method's works of separation did worse than predicting no change. They are those of ideal, clean faces, and can be many times the measured ones, above all on diamond, SiC and nitrides.", "warnings": ["Nothing tests whether the two crystals would react, or whether this interface could be grown. Other faces, endings or oxygen contents can give very different values."], "caution": "Some of these results are doubtful; see the notes after them.", "substrate": {"formula": "ZnAs2", "space_group": "P2_1/c", "lattice_lengths_A": [9.262, 7.651, 7.978], "face": "(100)", "cells_in_the_ending": 1, "outer_planes_before_relaxing": "Zn₂As₂, As₄ at 1.3 Å, Zn₂As₂ at 2.8 Å", "hse06_gap_eV": 0.88, "spin_orbit_coupling_included": true, "bare_ionisation_energy_eV": 4.61, "bare_electron_affinity_eV": 3.73}, "film": {"formula": "ScSi", "space_group": "Cmcm", "lattice_lengths_A": [3.986, 9.885, 3.663], "face": "(010)", "cells_in_the_ending": 1, "outer_planes_before_relaxing": "Sc, Si at 0.6 Å, Si at 2.2 Å, Sc at 2.8 Å", "bare_work_function_eV": 2.74}, "fit": "4 cells of ScSi(010) on 1 of ZnAs₂(100), with [001] along [010], in 61.0 Å² and 120 atoms; the film is strained by +4.4% and +0.1% in the plane and −0.4% along its normal", "values": {"electron_barrier_eV": 0.71, "hole_barrier_eV": 0.17, "work_of_separation_J_per_m2": 1.33, "shortest_distance_across_A": 2.26, "interface_dipole_eV": -1.7}, "standard_errors": {"electron_barrier_eV": 0.2, "hole_barrier_eV": 0.2}, "definitions": {"electron_barrier_eV": "The substrate's conduction edge less the Fermi level.", "hole_barrier_eV": "The Fermi level less the substrate's valence edge.", "work_of_separation_J_per_m2": "The energy to part the interface into two relaxed slabs, with the film still strained.", "shortest_distance_across_A": "The shortest distance between an atom of the substrate and one of the film.", "interface_dipole_eV": "How far joining raises the film's levels against the substrate's, from where a common vacuum level puts them.", "standard_errors": "Rough allowances for tied endings, a field in a slab or charge in r²SCAN's bands. They aren't statistical, and leave out the method's own error."}, "search": ["the learned potential PET-MAD, with D3's dispersion, relaxed 32 placings, and has a work of separation of 1.38 J/m² for this one", "ZnAs₂ ends, before relaxing and in one cell of its face, in Zn₂As₂, As₄ at 1.3 Å, Zn₂As₂ at 2.8 Å", "ScSi ends, before relaxing and in one cell of its face, in Sc, Si at 0.6 Å, Si at 2.2 Å, Sc at 2.8 Å"], "other_endings": [], "bonding": "shortest distance across 2.26 Å (Si–As, the film's atom first); contacts within 1.17 times their covalent radii and 0.7 Å of both atoms' shortest: Si–As 3.3 per nm² at 2.26 Å, Si–Zn 3.3 per nm² at 2.72 Å, Sc–As 13.1 per nm² at 2.80–2.88 Å, Sc–Zn 6.6 per nm² at 2.87 Å", "structure": {"cell_A": [[7.651, 0.0, 0.0], [0.0, 7.978, 0.0], [0.0, 0.0, 53.76]], "symbols": "Zn Zn As As As As As As Zn Zn As As As As Zn Zn As As As As As As Zn Zn Zn Zn As As As As As As Zn Zn As As As As Zn Zn As As As As As As Zn Zn Zn Zn As As As As As As Zn Zn As As As As Zn Zn As As As As As As Zn Zn Sc Si Si Sc Sc Si Si Sc Sc Si Si Sc Sc Si Si Sc Sc Si Si Sc Sc Si Si Sc Sc Si Si Sc Sc Si Si Sc Sc Si Si Sc Sc Si Si Sc Sc Si Si Sc Sc Si Si Sc", "substrate_atoms": 72, "positions_from_the_learned_potential_A": [[4.9, 4.98, 7.76], [6.58, 0.99, 7.75], [4.22, 0.97, 7.21], [7.25, 4.96, 7.21], [3.85, 2.94, 8.63], [7.62, 6.94, 8.63], [3.89, 7.01, 8.69], [7.59, 3.02, 8.69], [1.9, 6.97, 10.09], [1.92, 2.98, 10.1], [5.69, 3.0, 10.25], [5.79, 6.99, 10.25], [1.95, 4.98, 11.43], [1.87, 0.99, 11.43], [5.75, 1.01, 11.6], [5.72, 4.99, 11.6], [3.74, 1.01, 12.99], [0.09, 5.0, 12.99], [3.77, 4.97, 13.03], [0.06, 0.98, 13.03], [3.25, 6.99, 14.32], [0.57, 3.0, 14.32], [3.05, 2.98, 14.35], [0.77, 6.97, 14.35], [4.6, 6.98, 16.35], [6.88, 2.99, 16.35], [4.4, 2.98, 16.39], [7.08, 6.96, 16.39], [3.88, 4.99, 17.68], [7.59, 1.01, 17.68], [3.91, 0.97, 17.72], [7.57, 4.96, 17.72], [1.91, 0.99, 19.14], [1.92, 4.98, 19.14], [5.7, 4.98, 19.27], [5.77, 0.99, 19.27], [1.95, 6.98, 20.48], [1.88, 2.99, 20.48], [5.74, 2.99, 20.61], [5.73, 6.98, 20.61], [3.74, 3.01, 22.03], [0.09, 7.0, 22.03], [3.77, 6.97, 22.07], [0.06, 2.98, 22.07], [3.25, 1.01, 23.36], [0.57, 5.0, 23.36], [3.05, 4.98, 23.39], [0.77, 0.99, 23.39], [4.6, 1.0, 25.4], [6.88, 4.99, 25.4], [4.4, 4.97, 25.43], [7.08, 0.98, 25.43], [3.88, 6.99, 26.72], [7.59, 3.0, 26.72], [3.91, 2.97, 26.76], [7.57, 6.96, 26.76], [1.92, 2.99, 28.19], [1.91, 6.98, 28.19], [5.71, 6.99, 28.3], [5.77, 3.0, 28.3], [1.95, 0.99, 29.57], [1.87, 4.98, 29.57], [5.75, 4.99, 29.57], [5.72, 1.0, 29.58], [3.83, 5.03, 31.04], [7.64, 1.04, 31.05], [3.87, 0.94, 31.11], [7.61, 4.94, 31.11], [3.12, 3.01, 32.28], [0.72, 6.99, 32.29], [3.14, 6.96, 32.41], [0.69, 2.97, 32.41], [5.75, 4.97, 46.55], [0.01, 2.98, 46.11], [5.75, 2.97, 44.55], [0.01, 0.98, 43.96], [5.75, 2.97, 41.79], [0.02, 4.97, 41.22], [5.75, 4.97, 39.64], [0.02, 2.97, 39.07], [5.75, 4.97, 36.92], [7.64, 2.98, 36.37], [5.81, 2.98, 34.8], [7.59, 0.91, 34.18], [5.75, 0.98, 46.55], [0.01, 6.97, 46.11], [5.75, 6.96, 44.55], [0.01, 4.97, 43.96], [5.75, 6.96, 41.79], [0.02, 0.98, 41.22], [5.75, 0.98, 39.64], [0.02, 6.96, 39.07], [5.75, 0.98, 36.92], [7.64, 6.96, 36.32], [5.69, 6.96, 34.79], [7.59, 5.05, 34.17], [1.92, 4.97, 46.55], [3.84, 2.98, 46.11], [1.92, 2.97, 44.55], [3.84, 0.98, 43.96], [1.93, 2.97, 41.79], [3.84, 4.97, 41.22], [1.93, 4.97, 39.64], [3.84, 2.97, 39.07], [1.93, 4.97, 36.86], [3.85, 2.97, 36.32], [1.77, 2.97, 34.76], [3.91, 1.06, 34.16], [1.92, 0.98, 46.55], [3.84, 6.97, 46.11], [1.92, 6.96, 44.55], [3.84, 4.97, 43.96], [1.93, 6.96, 41.79], [3.84, 0.98, 41.22], [1.93, 0.98, 39.64], [3.84, 6.96, 39.07], [1.93, 0.98, 36.86], [3.86, 6.96, 36.36], [2.08, 6.97, 34.77], [3.91, 4.89, 34.18]], "relaxed_positions_A": [[4.9, 4.98, 7.76], [6.58, 0.99, 7.75], [4.22, 0.97, 7.21], [7.25, 4.96, 7.21], [3.85, 2.94, 8.63], [7.62, 6.94, 8.63], [3.89, 7.01, 8.69], [7.59, 3.02, 8.69], [1.9, 6.97, 10.09], [1.92, 2.98, 10.1], [5.69, 3.0, 10.25], [5.79, 6.99, 10.25], [1.95, 4.98, 11.43], [1.87, 0.99, 11.43], [5.75, 1.01, 11.6], [5.72, 4.99, 11.6], [3.74, 1.01, 12.99], [0.09, 5.0, 12.99], [3.77, 4.97, 13.03], [0.06, 0.98, 13.03], [3.25, 6.99, 14.32], [0.57, 3.0, 14.32], [3.05, 2.98, 14.35], [0.77, 6.97, 14.35], [4.6, 6.98, 16.35], [6.88, 2.99, 16.35], [4.4, 2.98, 16.39], [7.08, 6.96, 16.39], [3.88, 4.99, 17.68], [7.59, 1.01, 17.68], [3.91, 0.97, 17.72], [7.57, 4.96, 17.72], [1.91, 0.99, 19.14], [1.92, 4.98, 19.14], [5.7, 4.98, 19.27], [5.77, 0.99, 19.27], [1.95, 6.98, 20.48], [1.88, 2.99, 20.48], [5.74, 2.99, 20.61], [5.73, 6.98, 20.61], [3.74, 3.01, 22.03], [0.09, 7.0, 22.03], [3.77, 6.97, 22.07], [0.06, 2.98, 22.07], [3.25, 1.01, 23.36], [0.57, 5.0, 23.36], [3.05, 4.98, 23.39], [0.77, 0.99, 23.39], [4.6, 1.0, 25.4], [6.88, 4.99, 25.4], [4.4, 4.97, 25.43], [7.08, 0.98, 25.43], [3.88, 6.99, 26.72], [7.59, 3.0, 26.72], [3.91, 2.97, 26.76], [7.57, 6.96, 26.76], [1.9, 2.98, 28.29], [1.93, 6.97, 28.29], [5.7, 6.99, 28.26], [5.78, 3.0, 28.26], [1.93, 0.99, 29.78], [1.9, 4.97, 29.78], [5.75, 4.99, 29.55], [5.73, 1.0, 29.55], [3.94, 4.77, 31.14], [7.54, 0.78, 31.14], [3.94, 1.2, 31.16], [7.55, 5.19, 31.16], [2.04, 2.98, 32.81], [1.8, 6.97, 32.81], [4.36, 6.97, 32.11], [-0.53, 2.98, 32.11], [5.73, 4.98, 46.55], [-0.0, 2.98, 46.11], [5.74, 2.98, 44.54], [-0.0, 0.98, 43.95], [5.74, 2.98, 41.79], [0.0, 4.97, 41.22], [5.74, 4.97, 39.64], [0.0, 2.98, 39.07], [5.74, 4.97, 36.82], [7.55, 2.98, 36.31], [5.83, 2.98, 34.5], [7.81, 0.93, 34.0], [5.73, 0.99, 46.55], [-0.0, 6.97, 46.11], [5.74, 6.97, 44.54], [-0.0, 4.97, 43.95], [5.74, 6.97, 41.79], [0.0, 0.98, 41.22], [5.74, 0.98, 39.64], [0.0, 6.97, 39.07], [5.74, 0.98, 36.82], [7.62, 6.97, 36.34], [5.66, 6.97, 34.5], [7.81, 5.03, 34.0], [1.91, 4.98, 46.55], [3.82, 2.98, 46.11], [1.91, 2.98, 44.54], [3.82, 0.98, 43.95], [1.92, 2.98, 41.79], [3.83, 4.97, 41.22], [1.92, 4.97, 39.64], [3.83, 2.98, 39.07], [1.92, 4.97, 36.94], [3.87, 2.98, 36.34], [1.9, 2.98, 35.07], [3.68, 1.04, 34.0], [1.91, 0.99, 46.55], [3.82, 6.97, 46.11], [1.91, 6.97, 44.54], [3.82, 4.97, 43.95], [1.92, 6.97, 41.79], [3.83, 0.98, 41.22], [1.92, 0.98, 39.64], [3.83, 6.97, 39.07], [1.92, 0.98, 36.94], [3.93, 6.97, 36.31], [1.94, 6.97, 35.07], [3.68, 4.92, 34.0]], "largest_force_eV_per_A": 0.028}, "notes_on_the_results": {"warnings": ["The Fermi level has reached r²SCAN's own valence band, whose carriers hold it back, so the barriers are less sure. The edges are read just behind the relaxed atoms.", "The interface has rearranged, moving an atom of Zn in ZnAs₂ by 1.3 Å. The work includes that, and another search could end elsewhere."]}, "run_times": ["structure search with the learned potential PET-MAD and D3 (120 atoms): 190 s on 16 vCPUs (Intel Xeon).", "r²SCAN+rVV10 potentials and edges of a bulk crystal in our DFT code (24 atoms): 14 s on 16 vCPUs (AMD EPYC).", "HSE06 band edges of a bulk crystal in our DFT code (24 atoms): 10 s on 60 vCPUs (AMD EPYC).", "r²SCAN+rVV10 relaxation of a slab in our DFT code, 3 runs (48 to 120 atoms): 33 to 482 s each on 16 vCPUs (AMD EPYC).", "r²SCAN+rVV10 single point of a slab in our DFT code, 3 runs (48 to 120 atoms): 35 to 248 s each on 16 vCPUs (AMD EPYC, Intel Xeon)."]}